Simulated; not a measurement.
{"material": "amorphous As₂₇Te₇₃", "family": "chalcogenide glasses", "design": {"Ge": 0, "As": 27, "Sb": 0, "Si": 0, "Ga": 0, "chalcogens": {"Te": 100}}, "nominal_atomic_percent": {"As": 27, "Te": 73.0}, "method": "One small cell of this glass, which a learned potential quenched from the melt. r²SCAN-D3 in the DFT code relaxed the atoms without spin, in a cell whose volume the potential had set, and HSE06 was run on the result. A gap lies between a cell's highest filled and lowest empty levels at Γ. The gap without tail states leaves about four orbitals per hundred atoms out of each band. The formation energy is from the elements' crystals, with no correction. The quench is many orders of magnitude faster than any real melt's, and the glass has no hydrogen or pores, so a deposited film may be denser or lighter. This composition may crystallise or unmix when it is really melted. In tests r²SCAN-D3 lowered the potential's resting cells by 20 to 75 meV/atom, so the potential's structures are approximate.", "check_against_measurements": "None of these values has been checked against measurements.", "atoms_in_the_cell": {"As": 22, "Te": 59}, "shows_crystalline_order": false, "formation_energy_ev_per_atom": 0.117, "r2scan_gap_ev": 0.245, "r2scan_gap_without_tail_states_ev": 0.928, "hse06_gap_ev": 0.345, "hse06_gap_without_tail_states_ev": 1.228, "relaxation": {"converged": true, "steps": 15, "energy_change_ev": -3.191, "largest_force_left_ev_per_angstrom": 0.057}, "structure_from_the_learned_potential": {"cubic_cell_side_angstrom": 13.955, "positions_angstrom": {"As": [[1.647, 8.369, 8.478], [8.597, 12.922, 0.382], [7.394, 5.093, 9.755], [6.709, 5.192, 4.117], [11.117, 12.536, 11.813], [1.408, 11.893, 9.558], [5.664, 6.312, 6.109], [0.239, 3.352, 10.151], [10.831, 5.747, 5.852], [12.415, 0.008, 5.649], [4.226, 9.618, 10.557], [4.265, 8.828, 1.047], [10.458, 0.04, 3.068], [12.935, 10.259, 6.284], [9.545, 8.056, 10.485], [12.966, 1.987, 11.829], [8.134, 13.124, 2.797], [12.181, 4.015, 2.495], [12.991, 6.033, 11.672], [10.56, 0.547, 0.641], [4.162, 8.191, 8.49], [1.725, 9.659, 10.643]], "Te": [[9.207, 2.759, 1.017], [1.625, 10.306, 6.712], [4.33, 13.263, 3.279], [6.745, 1.216, 9.558], [8.929, 13.397, 7.208], [7.302, 11.819, 10.811], [2.709, 0.213, 5.361], [4.472, 7.455, 12.097], [5.986, 10.822, 0.827], [13.334, 2.283, 6.547], [6.413, 5.279, 0.357], [5.195, 3.989, 7.464], [13.396, 1.753, 1.745], [5.35, 10.835, 6.782], [10.042, 10.74, 0.69], [6.952, 1.478, 2.236], [6.486, 2.738, 5.081], [2.057, 3.535, 12.096], [9.821, 6.44, 2.416], [3.796, 5.911, 9.852], [11.671, 11.665, 2.806], [2.063, 2.603, 2.148], [12.389, 8.391, 8.063], [3.125, 6.548, 5.339], [1.293, 1.5, 8.556], [12.217, 7.737, 1.674], [3.153, 0.21, 0.905], [6.939, 9.384, 4.527], [5.423, 3.146, 12.78], [13.282, 12.318, 13.355], [9.11, 3.431, 8.572], [7.823, 7.414, 8.54], [11.463, 4.059, 12.615], [1.049, 9.144, 2.813], [6.421, 13.352, 5.994], [9.593, 9.714, 5.498], [0.462, 12.902, 4.291], [7.969, 9.474, 12.1], [0.462, 4.947, 3.552], [1.985, 10.018, 0.377], [8.774, 5.946, 11.889], [4.629, 5.097, 2.482], [13.258, 6.734, 5.528], [11.991, 8.224, 12.857], [10.88, 3.333, 4.735], [7.841, 1.989, 12.029], [1.319, 13.446, 11.792], [12.424, 12.369, 7.817], [5.164, 12.589, 12.774], [12.059, 10.524, 10.308], [0.983, 5.719, 13.409], [3.817, 9.253, 3.711], [11.295, 5.099, 8.39], [4.066, 1.007, 10.565], [3.918, 12.503, 8.985], [7.635, 8.123, 1.975], [8.789, 10.721, 8.011], [11.295, 0.703, 10.237], [2.469, 4.122, 6.682]]}}, "structure_relaxed_by_dft": {"cubic_cell_side_angstrom": 13.955, "positions_angstrom": {"As": [[1.597, 8.221, 8.492], [8.467, 12.855, 0.425], [7.269, 5.067, 9.798], [6.542, 4.791, 3.996], [11.126, 12.65, 12.012], [1.179, 11.549, 9.711], [5.782, 6.255, 5.914], [0.339, 3.57, 10.233], [10.843, 5.962, 5.871], [12.591, 0.295, 5.82], [4.32, 9.457, 10.458], [4.379, 8.779, 1.252], [10.267, 0.185, 3.156], [13.103, 10.701, 6.383], [9.34, 7.967, 10.868], [13.029, 2.29, 11.941], [8.017, 13.099, 2.863], [12.33, 4.15, 2.541], [13.726, 6.584, 11.817], [10.426, 0.488, 0.695], [4.068, 7.863, 8.529], [1.852, 9.363, 10.71]], "Te": [[9.003, 2.668, 0.927], [1.744, 10.218, 6.722], [4.215, 13.335, 3.003], [6.99, 0.659, 9.502], [8.807, 13.414, 6.509], [7.404, 11.739, 10.967], [2.898, 0.696, 5.119], [4.744, 7.383, 12.054], [5.811, 11.023, 0.937], [13.319, 2.587, 6.795], [6.244, 5.115, 0.284], [5.214, 3.421, 7.711], [13.288, 1.844, 1.713], [5.817, 10.206, 7.016], [9.862, 10.653, 0.549], [6.68, 1.319, 2.145], [6.012, 2.455, 5.238], [1.886, 3.558, 12.494], [9.926, 6.161, 1.923], [3.682, 5.703, 10.047], [11.553, 11.834, 2.971], [1.991, 2.777, 2.048], [12.184, 8.683, 7.851], [3.231, 6.414, 5.436], [1.407, 1.679, 8.755], [12.124, 7.834, 1.868], [2.742, 0.09, 0.758], [6.618, 8.563, 4.654], [5.317, 2.863, 12.594], [13.341, 12.626, 13.523], [9.029, 3.651, 8.364], [7.637, 7.522, 8.899], [11.925, 4.71, 12.465], [0.984, 9.804, 2.867], [6.064, 12.796, 6.112], [9.516, 10.069, 4.095], [0.633, 13.119, 4.488], [7.797, 9.417, 12.623], [0.651, 5.161, 3.309], [1.925, 9.342, 0.28], [8.637, 5.644, 11.962], [4.429, 5.056, 2.473], [13.287, 6.928, 5.757], [12.378, 8.54, 13.058], [11.105, 3.495, 4.866], [7.911, 1.998, 11.952], [1.114, 13.467, 11.559], [12.723, 12.773, 8.007], [5.111, 12.481, 12.552], [11.981, 10.656, 10.475], [1.635, 6.185, 13.637], [3.685, 9.348, 3.718], [11.169, 5.319, 8.404], [4.339, 0.608, 10.354], [3.485, 12.423, 8.641], [7.465, 7.517, 1.816], [9.698, 10.801, 6.72], [11.265, 0.884, 10.457], [2.591, 4.103, 7.181]]}}, "run_times": ["a learned potential's quench at 0.5 K/ps in LAMMPS, 4 melts to a run, 4 runs (400 atoms): 6,447 to 6,475 s each on 4 vCPUs (AMD EPYC).", "a learned potential's quench of 6 small cells in LAMMPS (81 atoms): 341 s on 4 vCPUs (AMD EPYC).", "r²SCAN-D3 relaxation, 6 runs (81 to 82 atoms): 204 to 555 s each on 16 vCPUs (AMD EPYC).", "r²SCAN-D3 single point, 6 runs (81 to 82 atoms): 10 to 21 s each on 16 vCPUs (AMD EPYC).", "HSE06 single point, 6 runs (81 to 82 atoms): 34 to 71 s each on 16 vCPUs (AMD EPYC, Intel Xeon)."]}